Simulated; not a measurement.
{"formula": "BaLaPt2As2", "space_group": "P-3m1", "property": "orbital make-up of the electronic states", "method": {"name": "r²SCAN, with Löwdin's projections of the states", "program": "our DFT code", "known_error": "In our tests on 61 crystals, our DFT code and VASP agreed within 0.05 eV on a centre and 1 point on a share nine times in ten, but another choice of orbitals often changes a share by 10 to 60% of itself, and typically moves a centre by 0.1 eV, or by 0.3 for an early metal's d and 0.7 for a metal's p."}, "notes": ["Our DFT code projects the states on free atoms' orbitals, made orthogonal by Löwdin's method, and our own script averages over energy, so counts and shares are approximate.", "A shell's centre is the mean energy of the middle 80% of its filled states, over all its element's atoms, and its marks are the means around their 10% and 90% points. Its count includes its share of the bonds, so a formally empty shell has one too.", "Energies are from the Fermi level, and states are counted down to −12 eV, or −17 for Ba 5p, La 5d, As 4s and As 4p. A shell may have gaps between its marks, so its centre is a mean and needn't be a level. Weight in a distant band can pull a mark far out, and the centre too.", "Densities of states are of both spins, and are converged to about 5%, except beside narrow peaks and in dips. Those at the Fermi level are averaged over about 0.1 eV, so beside a steep edge they take in its tail.", "The rest of the states lies in shells that aren't named, such as most elements' outer s, or in no orbital, as between the atoms. Most metals' empty p shells aren't projected on, so their neighbours' counts and shares take in part of that weight.", "The empty d shell of Ba is projected on for the shares, and not for the counts.", "The d shells of Ba and La are wide enough to take in part of the neighbours' states, so their weight in the filled states and at the Fermi level can be too high.", "The f shell of La is empty in the free atom, so its count is mixed in from other states, and its weight in the filled states and at the Fermi level depends much on the projection.", "These states are calculated without spin–orbit coupling, which would split Ba 5p and Pt 5d."], "values": {"filled_shells": {"Ba 5p": {"electrons_per_atom": 6.0, "centre_eV": -13.37, "lower_mark_eV": -13.7, "upper_mark_eV": -12.5}, "La 5d": {"electrons_per_atom": 1.9, "centre_eV": -2.9, "lower_mark_eV": null, "upper_mark_eV": -0.5}, "La 4f": {"electrons_per_atom": 0.2, "centre_eV": -1.83, "lower_mark_eV": -4.6, "upper_mark_eV": -0.3}, "Pt 5d": {"electrons_per_atom": 9.1, "centre_eV": -3.05, "lower_mark_eV": -4.7, "upper_mark_eV": -1.2}, "As 4s": {"electrons_per_atom": 1.6, "centre_eV": -11.06, "lower_mark_eV": -11.8, "upper_mark_eV": -6.6}, "As 4p": {"electrons_per_atom": 4.0, "centre_eV": -3.05, "lower_mark_eV": -5.4, "upper_mark_eV": -0.5}}, "states_at_the_fermi_level_per_eV_per_atom": 0.22, "mean_states_per_eV_per_atom_in_ranges_from_the_fermi_level": {"−1.5 to 0 eV": 0.7, "−0.3 to 0 eV": 0.35, "0 to 0.3 eV": 0.21, "0 to 1.5 eV": 0.35}, "shares_at_the_fermi_level_percent": {"As 4p": 35, "Pt 5d": 29, "La 5d": 13, "Ba 5d": 7, "La 4f": 3, "As 4s": 3, "the rest": 10}, "states_at_the_fermi_level_per_eV_per_atom_of_its_element": {"Ba 5d": 0.094, "La 5d": 0.17, "La 4f": 0.044, "Pt 5d": 0.19, "As 4s": 0.018, "As 4p": 0.23}}, "structure": {"cell": {"a": 4.353, "c": 8.902}, "sites": [["Ba", "1a", 0, 0, 0], ["La", "1b", 0, 0, 0.5], ["Pt", "2d", "1/3", "2/3", 0.2719], ["As", "2d", "1/3", "2/3", 0.7336]], "relaxed_in": "r²SCAN", "starting_structure": "a guess, made by putting other elements into a known structure and scaling its cell"}, "ground_state": {"method": "r²SCAN", "program": "our DFT code", "energy_above_hull_meV_per_atom": 0, "magnetic_order": "none"}, "notes_on_the_results": {"notes": ["Part of La 5d lies far down, among the s bands, which pull its lower mark down to −8.4 eV, so that isn't given as a value.", "Within 1.5 eV of the Fermi level the density of states, per eV and atom and averaged over about 0.1 eV, is highest (1.25) at −0.50 eV. It stays above half of that from −0.72 to −0.28 eV. Within 1.5 eV of the Fermi level it is lowest (0.20) at +0.30 eV."]}, "run_times": {"this_property": ["Our DFT code, r²SCAN single point with density of states, 2 runs (6 atoms, 400 k-points, 2,312-point k-mesh for the density of states): 10 to 12 s each on 16 vCPUs (AMD EPYC).", "Of these, the runs added for the analysis of the shells (methods run: r²SCAN) used 2.7 vCPU-minutes.", "Of these, the runs added for the analysis of the Fermi level (methods run: r²SCAN) used 3.2 vCPU-minutes.", "A calculation may also rest on runs that weren't added for it."]}}